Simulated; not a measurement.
{"property": "nucleation of a metal on a surface: a small cluster, flat against heaped", "metal": "W", "atoms": 3, "substrate": "monolayer WS₂", "series": ["W clusters on monolayer WS₂, by the number of atoms", "Clusters of 3 atoms on monolayer WS₂, by the metal", "Clusters of 3 W atoms, by the substrate"], "slab": "It's one free-standing layer. Its cell has 48 atoms.", "method": "Plane-wave PAW DFT, with a dipole correction, a 2×2 k-mesh and 0.03 eV of Gaussian smearing, from which the energies are extrapolated to none. r²SCAN+rVV10 (cutoff 450 eV) chose the structures. PBEsol (420 eV) and rev-vdW-DF2 (420 eV) relaxed those again wherever they give a value, with no wider search. Each of these has its own lattice constant. In the DFT code each final energy had a search for lower electronic states with collinear spins, which doesn't try every magnetic order. There is no spin–orbit, zero-point or thermal term, and no vibrations were calculated. The free atom is in each method's lowest state, which needn't be the real atom's.", "search": "The learned potentials PET-MAD-S v1.6.0 and PET-OMat-S v1.0.0 (with D3) and a third one relaxed 370 random, grown and altered starts, and any that split or came within 4.3 Å of its periodic image was dropped. r²SCAN+rVV10 at 450 eV on a 1×1 k-mesh shifted off Γ began to relax 18 of their low structures, and went on with 9, of which 5 had the full settings. A potential also chose some of the relaxations' steps, but every structure here ends on DFT's own forces (at most 0.06 eV/Å, or 0.08 in the other relaxed methods).", "definitions": "A cluster is heaped if an atom sits on top of others, or stands over 1.2 Å above one and clearly further from the slab, so an upright one counts. Any other is called flat, and can be tilted, puckered or even three-dimensional. Either may be a saddle. One under which a bond of the slab has parted counts apart, as reacted. Reactions, alloying and defects weren't searched for. But for their difference, the energies are of the lower of flat and heaped, and a positive binding is a gain.", "known_errors": "This method missed our own marks against measurements. In r²SCAN+rVV10, dimers' binding on metals had a median error of 47% (0.09 eV; always guessing the measured median gives 34%), too strong in 6 of 14, with the right sign in 10 of 11 changes over 0.1 eV. Lone atoms' binding, nearly all on metals, had a median error of 26% (0.53 eV; always guessing the measured median gives 15%), too strong in 21 of 26, with the right sign in 48 of 62 changes over 0.1 eV. Whether the flat cluster of six is the lower gave the observed wetting in 50 of 59 pairs, and wrongly said 'wets' in 9 and 'does not wet' in 0, while guessing that metals alone are wetted gets 50. No nitride, silica or passivated face was among these. A search of twice the effort from another seed, on 25 random pairs of this sort, ended over 0.1 eV lower for 8 of 129 structures and as much higher for 1 (by at most 1.2 eV, or 11% of that one's binding against free atoms). It found 6 forms that the first hadn't, and missed 3. With a denser mesh (and a metal one layer thicker) or a wider sheet, the binding per atom of 12 clusters of four against free atoms moved by at most 0.09 eV (2%). Heaped less flat moved by at most 0.11 eV (10% of its mean size), but for one case whose new search missed the lowest heap, by 2.0 eV.", "doubts": ["Some of these results are doubtful; see the notes after them."], "note": "Its flat form's atoms differ in height by 1.0 Å, so that form isn't a level layer.", "energies_eV": {"heaped less flat, for the whole cluster (positive if flat is lower)": {"r²SCAN+rVV10": 0.08, "PBEsol": 0.07, "rev-vdW-DF2": -0.02}, "binding per atom, against lone adatoms": {"r²SCAN+rVV10": 2.25}, "binding of the last atom, against a lone adatom": {"r²SCAN+rVV10": 3.89}, "energy per atom over the bulk metal": {"r²SCAN+rVV10": 4.68, "PBEsol": 4.49, "rev-vdW-DF2": 4.32}, "binding per atom, against free atoms": {"r²SCAN+rVV10": 3.67, "PBEsol": 4.65, "rev-vdW-DF2": 4.42}}, "agreement_on_the_sign": {"heaped less flat, for the whole cluster (positive if flat is lower)": "too close to tell, as a value is within 0.05 eV of zero", "binding per atom, against lone adatoms": "all 3 methods agree"}, "reacted_over_the_lowest_intact_in_r²SCAN+rVV10_eV": -1.49, "structures_in_r²SCAN+rVV10": {"surface_cell_ang": [[12.68, 0.0], [6.34, 10.98]], "flat": {"shape": "planar", "raised_atoms": 0, "distances_between_neighbours_ang": [2.2, 2.43, 2.5], "each_atom's_nearest_in_the_slab_ang": ["S 2.30, S 2.36, S 2.47", "S 2.42", "S 2.47"], "heights_over_the_clean_slab's_highest_atom_but_H_ang": [1.46, 2.43, 2.2], "largest_move_of_a_slab_atom_but_H_ang": 0.24, "bader_charge_e": 1.27, "atoms'_Hirshfeld_moments_muB": [0.5, 0.4, -0.8], "moment_of_the_cell_muB": 0.0, "highest_filled_and_lowest_empty_level_on_the_mesh_from_the_vacuum_eV": [-4.38, -3.9], "binding_within_the_cluster_lifted_off_and_frozen_eV": 7.66, "binding_of_that_frozen_cluster_to_the_slab_eV": 3.35, "distance_to_its_periodic_image_ang": 10.5, "atoms_from_its_middle_ang": ["W -0.42 -1.30 -0.57", "W 1.22 0.23 0.40", "W -0.80 1.07 0.17"], "nearest_slab_atoms_ang": ["S 1.31 -0.53 -1.90", "S -2.14 -0.54 -1.99", "S -0.47 2.16 -2.01", "S -0.48 -3.32 -1.98", "W -0.50 -1.47 -3.58"]}, "heaped": {"shape": "planar", "raised_atoms": 1, "distances_between_neighbours_ang": [2.19, 2.34, 2.43], "each_atom's_nearest_in_the_slab_ang": ["S 2.36, S 2.43, S 2.43", "S 4.04", "S 2.53"], "heights_over_the_clean_slab's_highest_atom_but_H_ang": [1.53, 3.85, 2.64], "largest_move_of_a_slab_atom_but_H_ang": 0.17, "bader_charge_e": 0.94, "atoms'_Hirshfeld_moments_muB": [0.1, -0.4, 0.3], "moment_of_the_cell_muB": 0.0, "highest_filled_and_lowest_empty_level_on_the_mesh_from_the_vacuum_eV": [-4.13, -3.63], "binding_within_the_cluster_lifted_off_and_frozen_eV": 7.93, "binding_of_that_frozen_cluster_to_the_slab_eV": 3.0, "distance_to_its_periodic_image_ang": 10.9, "atoms_from_its_middle_ang": ["W 0.72 -0.42 -1.14", "W 0.43 -0.24 1.18", "W -1.15 0.67 -0.03"], "nearest_slab_atoms_ang": ["S -0.92 0.53 -2.55", "S 2.37 0.49 -2.67", "S 0.76 -2.31 -2.67", "W 0.79 -0.46 -4.28"]}, "reacted": {"shape": "planar", "distances_between_neighbours_ang": [2.49, 2.77], "each_atom's_nearest_in_the_slab_ang": ["S 2.46, W 2.62, W 2.63, S 2.72, S 2.75", "S 2.26, S 2.29, S 2.36", "S 2.21, S 2.36"], "heights_over_the_clean_slab's_highest_atom_but_H_ang": [0.29, 1.36, 1.4], "slab_bonds_parted": {"S–W": 3}, "largest_move_of_a_slab_atom_but_H_ang": 2.7, "bader_charge_e": 2.28, "atoms'_Hirshfeld_moments_muB": [0.5, -0.2, 2.5], "moment_of_the_cell_muB": 4.0, "highest_filled_and_lowest_empty_level_on_the_mesh_from_the_vacuum_eV": [-4.98, -4.54], "distance_to_its_periodic_image_ang": 8.1, "atoms_from_its_middle_ang": ["W 2.22 0.76 -0.73", "W 0.27 -0.35 0.35", "W -2.50 -0.41 0.38"], "nearest_slab_atoms_ang": ["S -1.22 0.66 -1.07", "S 1.85 0.55 1.69", "S 0.30 -2.24 -1.05", "S -2.87 -2.31 -0.97", "S -4.44 0.51 -0.98", "W 1.86 2.37 -2.76", "W 3.48 -0.43 -2.71", "S 3.41 3.18 -1.08", "S 4.95 0.52 -1.03", "W 0.38 -0.38 -2.62", "W -2.87 -0.43 -2.62", "S 0.30 3.23 -1.13", "S 3.43 -2.22 -1.08"]}}, "lone_adatom": {"binding_against_the_free_atom_eV": {"r²SCAN+rVV10": 1.42}, "in_r²SCAN+rVV10": {"each_atom's_nearest_in_the_slab_ang": ["S 2.42, S 2.42, S 2.42"], "heights_over_the_clean_slab's_highest_atom_but_H_ang": [1.55], "largest_move_of_a_slab_atom_but_H_ang": 0.1, "bader_charge_e": 0.62, "atoms'_Hirshfeld_moments_muB": [4.0], "moment_of_the_cell_muB": 6.0, "highest_filled_and_lowest_empty_level_on_the_mesh_from_the_vacuum_eV": [-4.81, -4.06]}}, "free_atom's_unpaired_electrons": {"r²SCAN+rVV10": 6.0, "PBEsol": 6.0, "rev-vdW-DF2": 6.0, "HSE06+D3(BJ)": 6.0}, "bulk_metal_cohesive_energy_eV": {"r²SCAN+rVV10": 8.35, "PBEsol": 9.14, "rev-vdW-DF2": 8.73}, "clean_slab_in_r²SCAN+rVV10": {"band_edges_from_the_vacuum_on_a_3x3_mesh_through_Gamma_eV": [-5.95, -3.98]}, "other_runs": "Those of the lone adatom, the clean slab and the other references are in this pair's record of two atoms, and each smaller cluster's in its own.", "notes_on_the_results": {"doubts": ["The lone adatom is only metastable. A separate search found one that stretches or opens a bond of the surface, and is more strongly bound by 2.62 eV in r²SCAN+rVV10 (65% of its binding).", "With 2 and 3 W a reacted structure lies lower in r²SCAN+rVV10, so the intact ones that the energies use are only metastable."]}, "run_times": ["relaxations with a learned potential, and not DFT, 4 runs (51 atoms): 1 to 21 s each on one shared H100.", "search for a cluster's structures on the learned potential PET-MAD-S v1.6.0 (51 atoms): 182 s on 8 vCPUs (Intel Xeon).", "search for a cluster's structures on the learned potential PET-OMat-S v1.0.0 (51 atoms): 216 s on 8 vCPUs (Intel Xeon).", "r²SCAN+rVV10 points of a first look at a cluster, in the DFT code, 8 runs (51 atoms): 100 to 706 s each on 8 vCPUs (AMD EPYC, Intel Xeon).", "r²SCAN+rVV10 points of a first look at a cluster (first steps chosen on PET-OMat-S v1.0.0, corrected to them), in the DFT code, 8 runs (51 atoms): 124 to 1,248 s each on 8 vCPUs (AMD EPYC, Intel Xeon).", "r²SCAN+rVV10 points of a first look at a cluster (first steps chosen on PET-MAD-S v1.6.0, corrected to them), in the DFT code, 2 runs (51 atoms): 612 to 1,610 s each on 8 vCPUs (Intel Xeon).", "r²SCAN+rVV10 points that relax a cluster (first steps chosen on PET-OMat-S v1.0.0, corrected to them), in the DFT code, 2 runs (51 atoms): 373 to 579 s each on 8 vCPUs (Intel Xeon).", "r²SCAN+rVV10 points that relax a cluster, in the DFT code, 5 runs (51 atoms): 102 to 821 s each on 8 vCPUs (AMD EPYC, Intel Xeon).", "r²SCAN+rVV10 points that relax a cluster (first steps chosen on PET-MAD-S v1.6.0, corrected to them), in the DFT code (51 atoms): 423 s on 8 vCPUs (AMD EPYC).", "r²SCAN+rVV10 points that relax a cluster, with the search for lower states, in the DFT code, 3 runs (51 atoms): 307 to 2,257 s each on 16 vCPUs (AMD EPYC, Intel Xeon).", "r²SCAN+rVV10 points that relax a cluster, with the search for lower states (first steps chosen on PET-OMat-S v1.0.0, corrected to them), in the DFT code (51 atoms): 834 s on 16 vCPUs (Intel Xeon).", "r²SCAN+rVV10 points that relax a cluster, with the search for lower states (first steps chosen on PET-MAD-S v1.6.0, corrected to them), in the DFT code (51 atoms): 377 s on 16 vCPUs (Intel Xeon).", "PBEsol points that relax a cluster, with the search for lower states, in the DFT code, 2 runs (51 atoms): 362 to 1,572 s each on 16 vCPUs (Intel Xeon).", "rev-vdW-DF2 points that relax a cluster, with the search for lower states, in the DFT code, 2 runs (51 atoms): 351 to 385 s each on 16 vCPUs (AMD EPYC 9755, Intel Xeon).", "r²SCAN+rVV10 single points of a cluster lifted off its slab, with the search for lower states, in the DFT code, 2 runs (3 atoms): 114 to 149 s each on 8 vCPUs (AMD EPYC)."]}